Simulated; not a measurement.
{"formula": "Fr2TlAgI6", "space_group": "Fm-3m", "property": "orbital make-up of the electronic states", "method": {"name": "r²SCAN+rVV10, with Löwdin's projections of the states", "program": "our DFT code", "known_error": "In our tests on 61 crystals, our DFT code and VASP agreed within 0.05 eV on a centre and 1 point on a share nine times in ten, but another choice of orbitals often changes a share by 10 to 60% of itself, and typically moves a centre by 0.1 eV, or by 0.3 for an early metal's d and 0.7 for a metal's p."}, "notes": ["Our DFT code projects the states on free atoms' orbitals, made orthogonal by Löwdin's method, and our own script averages over energy, so counts and shares are approximate.", "A shell's centre is the mean energy of the middle 80% of its filled states, over all its element's atoms, and its marks are the means around their 10% and 90% points. Its count includes its share of the bonds, so a formally empty shell has one too.", "Energies are from the Fermi level, and states are counted down to −12 eV, or −17 for Tl 6s, Tl 6p and I 5p. A shell may have gaps between its marks, so its centre is a mean and needn't be a level. Weight in a distant band can pull a mark far out, and the centre too.", "Densities of states are of both spins, and are converged to about 5%, except beside narrow peaks and in dips. Those at the Fermi level are averaged over about 0.1 eV, so beside a steep edge they take in its tail.", "The empty d shell of Fr isn't projected on, though those of Ca, Sr and Ba are. So the other atoms' figures take in part of that weight, and can read up to about a fifth higher than they would beside one of those three.", "The rest of the states lies in shells that aren't named, such as most elements' outer s, or in no orbital, as between the atoms. Most metals' empty p shells aren't projected on, so their neighbours' counts and shares take in part of that weight.", "These states are calculated without spin–orbit coupling, which would split I 5p and Tl 6p.", "The remaining notes are on the crystal's structure and ground state.", "Nearly all the compounds of Fr from which the hull is built are copies of like elements' compounds, so a missing competing phase is likelier than usual.", "r²SCAN+rVV10 puts Cu's and Ag's filled d levels too high, so such a compound's gap is typically 1 to 2 eV too narrow, and can close."], "structure": {"cell": {"a": 11.898}, "sites": [["Fr", "8c", 0.25, 0.25, 0.25], ["Tl", "4a", 0, 0, 0], ["Ag", "4b", 0.5, 0.5, 0.5], ["I", "24e", 0.2546, 0, 0]], "relaxed_in": "r²SCAN+rVV10", "starting_structure": "a guess, made by putting other elements into another crystal's structure, with its cell estimated from like compounds, by learned potentials and a fit to DFT's volumes"}, "values": {"filled_shells": {"Tl 6s": {"electrons_per_atom": 1.4, "centre_eV": -5.66, "lower_mark_eV": -9.2, "upper_mark_eV": -1.9}, "Tl 6p": {"electrons_per_atom": 1.5, "centre_eV": null, "lower_mark_eV": null, "upper_mark_eV": -1.2}, "Ag 4d": {"electrons_per_atom": 9.8, "centre_eV": -3.68, "lower_mark_eV": -4.2, "upper_mark_eV": -2.0}, "I 5p": {"electrons_per_atom": 5.4, "centre_eV": -1.56, "lower_mark_eV": -3.7, "upper_mark_eV": -0.6}}, "states_at_the_fermi_level_per_eV_per_atom": 0.28, "mean_states_per_eV_per_atom_in_ranges_from_the_fermi_level": {"−1.5 to 0 eV": 1.21, "−0.3 to 0 eV": 0.35, "0 to 0.3 eV": 0.13, "0 to 1.5 eV": 0.13}, "shares_at_the_fermi_level_percent": {"I 5p": 76, "Ag 4d": 14, "Tl 6s": 4, "Tl 6p": 1, "the rest": 5}, "states_at_the_fermi_level_per_eV_per_atom_of_its_element": {"Tl 6s": 0.12, "Tl 6p": 0.042, "Ag 4d": 0.39, "I 5p": 0.36}}, "ground_state": {"method": "r²SCAN+rVV10", "program": "our DFT code", "energy_above_hull_meV_per_atom": 9, "magnetic_order": "none"}, "notes_on_the_results": {"notes": ["Part of Tl 6p lies far down, among the s bands, which pull its lower mark down to −12.0 eV, and can pull its centre too, which comes out at −5.36 eV, so neither is given as a value.", "Within 1.5 eV of the Fermi level the density of states, per eV and atom and averaged over about 0.1 eV, is highest (1.90) at −0.90 eV. It stays above half of that from −2.12 to −0.43 eV, which reaches beyond those 1.5 eV. Within 1.5 eV of the Fermi level it is lowest (0.032) at the upper end of that range."]}, "run_times": {"this_property": ["Our DFT code, r²SCAN+rVV10 single point with density of states (10 atoms, 5×5×5 k-mesh, 10×10×10 k-mesh for the density of states): 57 s on 16 vCPUs (Intel Xeon)."]}}